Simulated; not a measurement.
{"formula": "FrCm2F8", "space_group": "C2/m", "property": "magnetic ordering temperature, exchange couplings and magnons", "method": {"name": "r²SCAN linear response, with a classical Monte Carlo", "program": "The DFT code and UppASD 6.0.2", "known_error": "Our tests had too few crystals with such spins to give its error, but a weak ferromagnet's temperature can be over ten times too high."}, "notes": ["These values belong to the calculated collinear order, which may well not be the real one, and another order would have others.", "The spins are turned slightly, with all the electrons free to relax, and the energy is mapped on E = −Σ J e·e over pairs of unit vectors, so a positive J favours parallel spins.", "The response is on a k-mesh of 540 points, with 122 empty bands and a smearing of 0.1 eV.", "The Curie–Weiss temperature is much rougher than an ordering temperature, and can have the wrong sign where couplings compete.", "The remaining notes are on the crystal's structure and ground state.", "Nearly all the compounds of Cm and Fr from which the hull is built are copies of like elements' compounds, so a missing competing phase is likelier than usual.", "Without a U, r²SCAN can turn an insulating oxide or halide with moments into a metal.", "r²SCAN can choose the wrong magnetic order in a metal."], "caution": "Some of these results are doubtful; see the notes after them.", "values": {"curie_temperature_K": null}, "structure": {"cell": {"a": 7.146, "b": 11.33, "c": 4.496, "beta": 95.56}, "sites": [["Fr", "2a", 0, 0, 0], ["Cm", "4h", 0, 0.3274, 0.5], ["F", "4g", 0, 0.2829, 0], ["F", "4i", 0.4105, 0, 0.2537], ["F", "8j", 0.1882, 0.1527, 0.5531]], "relaxed_in": "r²SCAN", "starting_structure": "a guess, made by putting other elements into another crystal's structure, with its cell estimated from like compounds, by learned potentials and a fit to DFT's volumes"}, "ground_state": {"method": "r²SCAN", "program": "dft", "energy_above_hull_meV_per_atom": 0, "magnetic_order": "ferromagnetic", "kind_of_order_is_decided_in_this_method": false}, "notes_on_the_results": {"notes": ["Because of the f moments of Cm, none of the figures below is given as a value.", "An oxide or a halide without a gap is often a false metal, whose couplings can be far from the real crystal's.", "In this calculation it is a metal. Its spins are Cm 6.50 μB, with what they induce around them. Spin–orbit coupling is left out, and the functional describes the f moments of Cm badly, so what follows may be far from the truth.", "The chief couplings in meV, each with the first atom's number of such neighbours: Cm–Cm +1.73 (1 at 3.91 Å), +5.44 (2 at 3.98 Å), +0.99 (2 at 4.50 Å), +0.31 (2 at 5.96 Å), +1.11 (2 at 7.15 Å).", "All of one atom's couplings add up to: Cm +17.9 meV. The model fades them out between 7 and 14 Å, and each sum is of the faded ones, though the chief couplings are given whole.", "In the model this order is stable against every small turn, so no spiral, canting or other order lies lower.", "In a classical Monte Carlo (UppASD) it orders at 45 K, against 69 K in mean field. The Curie–Weiss temperature is +69 K.", "Magnons, by UppASD's linear spin-wave theory without anisotropy: their band is 9.0 meV wide, and the stiffness D of ħω = Dq² is 16 meV Å², the geometric mean of three principal values that run from 9.0 to 40. That is an exchange stiffness A of 0.46 pJ/m. The higher magnons would be broadened by the electrons' spin flips.", "The remaining notes are on the crystal's structure and ground state.", "The magnetic order is undecided, since the lowest states are too close to rank with confidence.", "The ground state's Fermi level lies about 0.2 eV below a gap of about 3.7 eV, with 1 hole between them for every 11 atoms."]}, "run_times": {"this_property": ["r²SCAN single point (11 atoms, 96 k-points, spin-polarised, light settings): 53 s on 4 vCPUs (Intel Xeon).", "r²SCAN single point with exchange couplings (11 atoms, 540 k-points, spin-polarised): 34 min on 16 vCPUs (Intel Xeon).", "UppASD, classical Heisenberg Monte Carlo temperature scan with the model's ground state and spin waves (2 spins and 122 couplings per cell, supercells of some thousands of spins): 27 s on 16 vCPUs (AMD EPYC).", "Together these used 9.2 vCPU-hours."]}}